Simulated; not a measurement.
{"material": "Pnma CaMnO₃(010) on R-3c NaNO₃(10-11)", "family": "junctions of semiconductors and insulators", "design": {"substrate": "NaNO3", "film": "CaMnO3", "fit": 1}, "method": "One abrupt interface between two stoichiometric slabs in vacuum, at 0 K, with the film strained to the substrate. Indices are on the axes of each space group's standard setting. Each crystal was relaxed beforehand in r²SCAN+rVV10 in VASP. The learned potential PET-MAD ranked its faces and endings, and with D3 chose the arrangement, and but for magnetic metals and some other magnets set the film's thinning and inner displacements and each slab's far face, which DFT holds as they are. r²SCAN+rVV10 in our DFT code (PAW, 480 eV, dipole correction) relaxed up to 6 Å on each side of the interface, and the same atoms of each slab alone, for up to three pairs of endings. The values are those of the pair with the highest work of separation less the cost of its two cuts, which is the potential's less what the bare slabs gain in DFT. Band edges are those of the unstrained bulk crystals in HSE06, plus any spin–orbit shift from r²SCAN in VASP, lined up by the atoms' potentials in each slab's middle, and followed to the interface along any field there.", "check_against_measurements": {"summary": "The valence offsets were compared with published measurements on 103 pairs, whatever face was measured, and the conduction offsets on 40, many of them derived from measured gaps. They were 0.91 and 0.93 eV off (root mean square). Half of the valence offsets were within 0.38 eV, but 19 missed by over 1 eV, and the worst by 3.9 eV. Sorted afterwards, those with a face that is said to be made neutral by a partly filled plane, or with a warning of a field, did no better than predicting no change, and those with a gap of over 6 eV were about 1.2 eV off. The work and the dipole are unchecked. About a fifth of the library was added after this comparison: most of its magnets, ordered alloys and semimetals, every crystal of over 24 atoms, and those with Pr, Nd or a noble gas.", "properties": {"valence offset": {"bar": "missed, with a mean error in a change of 0.92 eV, against a bar of 0.35 and 1.76 for predicting no change", "least_change_taken_as_resolved": "0.95 eV"}, "conduction offset": {"bar": "missed, with a mean error in a change of 0.70 eV, against a bar of 0.35 and 1.42 for predicting no change", "least_change_taken_as_resolved": "0.95 eV"}}}, "known_limit": "Our DFT code often warns that a k-mesh, which is shifted off Γ, lacks the crystal's symmetry. For 107 bulk crystals with that warning, the HSE06 gaps were within 0.1 eV of VASP's. Its effect on the slabs is untested.", "warnings": ["Real CaMnO₃ has another antiferromagnetic order than this one.", "HSE06 can miss a magnet's gap by over 1 eV. It makes those of iron(III)'s and chromium(III)'s oxides too wide, and those of manganese(II)'s compounds too narrow.", "Nothing tests how far the two crystals would react in time, or whether this interface could be grown. Other faces, endings or oxygen contents can give very different values."], "caution": "Some of these results are doubtful; see the notes after them.", "substrate": {"formula": "NaNO3", "space_group": "R-3c", "lattice_lengths_A": [5.034, 5.034, 15.959], "face": "(10-11)", "cells_in_the_ending": 2, "outer_planes_before_relaxing": "NaO₂, N₂O₂ at 1.1 Å, Na₂O₄ at 2.1 Å", "on_the_relaxed_bare_face": "each element's outermost atom lies at a depth of 0.0 Å for O, 0.0 Å for Na and 0.9 Å for N", "hse06_gap_eV": 5.13, "r2scan_rvv10_gap_without_spin_orbit_coupling_eV": 3.61, "spin_orbit_coupling_included": false, "bare_ionisation_energy_eV": 7.63, "bare_electron_affinity_eV": 2.5}, "film": {"formula": "CaMnO3", "space_group": "Pnma", "lattice_lengths_A": [5.281, 7.41, 5.243], "face": "(010)", "cells_in_the_ending": 1, "outer_planes_before_relaxing": "Mn₂O₂, O₂ at 0.5 Å, Ca₂O₂ at 2.1 Å", "on_the_relaxed_bare_face": "each element's outermost atom lies at a depth of 0.0 Å for O, 0.4 Å for Mn and 2.0 Å for Ca", "space_group_note": "The group is that without the spins. The cell was relaxed in a magnetic order of lower symmetry.", "note": "The lattice lengths are the unstrained crystal's, and the bare levels the strained film's.", "hse06_gap_eV": 1.91, "r2scan_rvv10_gap_without_spin_orbit_coupling_eV": 1.12, "spin_orbit_coupling_included": false, "bare_ionisation_energy_eV": 8.26, "bare_electron_affinity_eV": 6.35}, "fit": "2 cells of CaMnO₃(010) on 2 of NaNO₃(10-11), with [001] along [1-210], in 55.5 Å² and 210 atoms; the film is strained by +4.4% and −4.0% in the plane and +0.3% along its normal", "values": {"valence_offset_eV": 0.45, "conduction_offset_eV": -2.77, "work_of_separation_J_per_m2": 0.75, "shortest_distance_across_A": 1.98, "interface_dipole_eV": 1.09, "alignment": "straddling (type I), with the lower conduction edge in CaMnO₃ and the higher valence edge in CaMnO₃"}, "standard_errors": {}, "definitions": {"valence_offset_eV": "The film's valence edge less the substrate's.", "conduction_offset_eV": "The film's conduction edge less the substrate's.", "work_of_separation_J_per_m2": "The energy to part the interface into two relaxed slabs, with the film still strained.", "shortest_distance_across_A": "The shortest distance between an atom of the substrate and one of the film.", "interface_dipole_eV": "How far joining raises the film's levels against the substrate's, from where a common vacuum level puts them."}, "search": ["the learned potential PET-MAD, with D3's dispersion, relaxed 32 placings of 2 pairs of endings, and has a work of separation of 0.71 J/m² for this one", "NaNO₃(10-11) is made neutral by a partly filled outer plane, and ends, before relaxing and in 2 cells of its face, in NaO₂, N₂O₂ at 1.1 Å, Na₂O₄ at 2.1 Å", "CaMnO₃ ends, before relaxing and in one cell of its face, in Mn₂O₂, O₂ at 0.5 Å, Ca₂O₂ at 2.1 Å", "the potential has no spin, and was given Ge in place of Mn"], "other_endings": ["in the same DFT with CaMnO₃ ending in Ca₂O₂, Mn₂O₂ at 1.7 Å, O₂ at 2.1 Å, which ranks 0.62 J/m² behind: valence offset +2.84 eV, conduction offset −0.38 eV, dipole +0.08 eV and work of separation 0.49 J/m², with a bare ionisation energy of 4.87 eV for CaMnO₃ and O–Na nearest across (its joined cell's furthest atom, of O, moved 1.73 Å; less sure, for a field in a slab, states deep in a bare slab's gap, a rearranged joined cell and a rearranged bare slab)"], "bonding": "shortest distance across 1.98 Å (Mn–O, the film's atom first); contacts within 1.17 times their covalent radii and 0.7 Å of both atoms' shortest: Mn–O 3.6 per nm² at 1.98–2.17 Å, O–Na 5.4 per nm² at 2.20–2.54 Å", "magnetism": ["bulk CaMnO₃ is antiferromagnetic, with 2.7 µB on Mn, which came lowest from 4 collinear starts in VASP's r²SCAN before it was relaxed, by 2 meV for each magnetic atom; longer and non-collinear orders weren't tried, and the real crystal's may differ", "in our DFT code's spheres, which differ from VASP's, its magnetic atoms nearest the interface have 2.4 µB on Mn, against 2.3 µB on Mn at the bare face; inside the slab they have 2.4 µB on Mn", "CaMnO₃'s cells are counted as magnetic ones, and its slab's moments needn't cancel", "with spins started as in the bulk, the joined cell has 0.0 µB, and its parts −0.1"], "moments_of_the_structures_atoms_bohr_magnetons": [0.0, -0.0, -0.0, -0.0, -0.0, -0.0, -0.0, -0.0, 0.0, -0.0, -0.0, -0.0, -0.0, -0.0, 0.0, 0.0, 0.0, -0.0, -0.0, 0.0, -0.0, -0.0, -0.0, 0.0, 0.0, 0.0, 0.0, 0.0, 0.0, -0.0, -0.0, 0.0, -0.0, 0.0, 0.0, 0.0, 0.0, -0.0, -0.0, 0.0, -0.0, -0.0, -0.0, 0.0, 0.0, 0.0, 0.0, 0.0, -0.0, 0.0, 0.0, -0.0, -0.0, 0.0, 0.0, 0.0, 0.0, -0.0, -0.0, -0.0, -0.0, 0.0, -0.0, 0.0, 0.0, 0.0, 0.0, -0.0, 0.0, 0.0, 0.0, 0.0, -0.0, 0.0, -0.0, 0.0, -0.0, 0.0, 0.0, 0.0, 0.0, 0.0, -0.0, 0.0, 0.0, 0.0, 0.0, -0.01, 0.0, -0.0, -0.0, -0.0, -0.04, -0.04, -0.04, -0.04, -2.44, -2.44, -0.02, -0.02, 0.0, 0.0, -0.01, -0.01, 0.04, 0.04, 2.45, 2.45, 0.04, 0.04, -0.0, -0.0, 0.0, 0.0, -0.04, -0.04, -2.45, -2.45, -0.04, -0.04, 0.0, 0.0, -0.0, -0.0, 0.04, 0.04, 2.45, 2.45, 0.04, 0.04, -0.0, 0.0, -0.0, -0.01, -0.04, -0.04, -2.43, -2.41, -0.03, -0.03, 0.0, 0.0, -0.01, -0.02, 0.08, 0.09, 2.35, 2.36, 0.06, 0.03, -0.0, -0.0, -0.04, -0.04, -0.04, -0.04, -2.44, -2.44, -0.02, -0.02, 0.0, 0.0, -0.01, -0.01, 0.04, 0.04, 2.45, 2.45, 0.04, 0.04, -0.0, -0.0, 0.0, 0.0, -0.04, -0.04, -2.45, -2.45, -0.04, -0.04, 0.0, 0.0, -0.0, -0.0, 0.04, 0.04, 2.45, 2.45, 0.04, 0.04, -0.0, -0.0, -0.01, -0.0, -0.04, -0.05, -2.41, -2.43, -0.03, -0.04, 0.0, 0.0, 0.0, 0.01, 0.08, 0.09, 2.37, 2.39, 0.01, 0.05], "structure": {"cell_A": [[5.034, 0.0, 0.0], [0.0, 11.029, 0.0], [0.0, 0.0, 56.0]], "symbols": "Na O O N O N O O O Na O Na O N O N O O O Na O Na O N O N O O O Na O Na O N O N O Na O Na O O O N O N O Na O Na O O O N O N O Na O Na O O O N O N O Na O O Na O O N O N O Na O O Na O O N O N O O Na O Ca Ca O O O O Mn Mn O O Ca Ca O O O O Mn Mn O O Ca Ca O O O O Mn Mn O O Ca Ca O O O O Mn Mn O O Ca Ca O O O O Mn Mn O O Ca Ca O O O O Mn Mn O O Ca Ca O O O O Mn Mn O O Ca Ca O O O O Mn Mn O O Ca Ca O O O O Mn Mn O O Ca Ca O O O O Mn Mn O O Ca Ca O O O O Mn Mn O O Ca Ca O O O O Mn Mn O O", "substrate_atoms": 90, "positions_from_the_learned_potential_A": [[5.02, 2.94, 7.45], [2.87, 3.9, 7.39], [0.99, 0.87, 7.65], [2.37, 4.58, 8.31], [1.13, 4.78, 8.32], [0.15, 0.17, 8.28], [4.03, 0.07, 7.87], [3.08, 5.03, 9.23], [0.51, 10.67, 9.36], [5.0, 6.46, 9.47], [4.28, 2.39, 9.59], [2.52, 0.82, 9.47], [1.87, 7.78, 9.47], [5.02, 2.67, 10.55], [1.23, 2.64, 10.42], [2.5, 8.11, 10.48], [3.76, 8.11, 10.46], [4.5, 2.99, 11.64], [1.91, 8.44, 11.54], [2.53, 4.26, 11.54], [0.66, 5.68, 11.57], [0.0, 9.76, 11.48], [3.2, 0.17, 11.57], [0.02, 5.94, 12.61], [3.81, 5.93, 12.59], [2.55, 0.42, 12.61], [1.3, 0.42, 12.58], [0.63, 6.2, 13.67], [3.15, 0.69, 13.67], [2.52, 7.58, 13.67], [1.89, 3.45, 13.67], [5.03, 2.07, 13.67], [4.41, 8.96, 13.67], [2.52, 3.73, 14.72], [3.78, 3.73, 14.72], [5.03, 9.25, 14.72], [1.26, 9.25, 14.72], [5.03, 5.4, 15.78], [1.89, 4.02, 15.78], [2.52, 10.91, 15.78], [4.41, 9.53, 15.78], [3.15, 6.78, 15.78], [0.63, 1.26, 15.78], [2.52, 7.06, 16.83], [1.26, 7.06, 16.83], [5.03, 1.55, 16.83], [3.78, 1.55, 16.83], [5.03, 8.73, 17.88], [3.15, 7.35, 17.88], [2.52, 3.22, 17.88], [0.63, 1.84, 17.88], [4.41, 4.6, 17.88], [1.89, 10.11, 17.88], [5.03, 4.88, 18.93], [1.26, 4.88, 18.93], [2.52, 10.4, 18.93], [3.78, 10.4, 18.93], [2.52, 6.55, 19.98], [4.41, 5.17, 19.98], [5.03, 1.03, 19.98], [1.89, 10.68, 19.98], [0.63, 7.93, 19.98], [3.15, 2.41, 19.98], [0.01, 8.22, 21.03], [3.8, 8.24, 21.03], [2.53, 2.69, 21.03], [1.28, 2.67, 21.05], [2.51, 9.93, 22.09], [0.64, 8.48, 22.08], [1.89, 5.77, 22.11], [0.07, 4.32, 22.06], [3.16, 2.99, 22.07], [4.41, 0.26, 22.16], [2.63, 6.12, 23.05], [3.87, 6.01, 22.94], [0.0, 0.6, 23.19], [1.26, 0.56, 23.18], [5.02, 7.6, 24.22], [3.26, 9.22, 24.2], [2.14, 6.59, 24.1], [2.44, 2.22, 24.22], [0.79, 3.97, 24.44], [4.44, 0.99, 24.21], [2.53, 9.06, 25.18], [1.33, 9.25, 25.19], [4.88, 4.46, 25.09], [3.79, 3.87, 25.18], [3.14, 8.6, 26.24], [2.45, 5.42, 26.27], [5.02, 5.59, 25.64], [0.02, 8.21, 48.47], [2.53, 5.46, 48.47], [4.83, 5.84, 48.61], [2.75, 3.08, 48.61], [1.03, 4.13, 46.97], [1.51, 6.89, 46.96], [0.02, 5.76, 46.76], [2.53, 3.0, 46.76], [4.03, 7.41, 46.49], [3.55, 4.65, 46.49], [4.97, 3.3, 44.86], [2.6, 6.06, 44.86], [0.34, 5.68, 44.87], [2.21, 8.44, 44.87], [3.57, 4.61, 43.28], [4.01, 7.37, 43.28], [2.53, 3.02, 43.01], [0.01, 5.78, 43.01], [1.49, 6.94, 42.74], [1.05, 4.18, 42.74], [0.09, 8.28, 41.15], [2.45, 5.52, 41.15], [4.72, 5.88, 41.15], [2.86, 3.12, 41.15], [1.05, 4.18, 39.56], [1.49, 6.94, 39.56], [0.01, 5.78, 39.29], [2.53, 3.02, 39.29], [4.01, 7.37, 39.02], [3.57, 4.61, 39.02], [4.97, 3.27, 37.44], [2.61, 6.03, 37.44], [0.35, 5.67, 37.44], [2.2, 8.43, 37.44], [3.57, 4.61, 35.85], [4.01, 7.37, 35.85], [2.53, 3.02, 35.58], [0.01, 5.78, 35.58], [1.49, 6.94, 35.31], [1.05, 4.18, 35.31], [0.09, 8.28, 33.72], [2.45, 5.52, 33.72], [4.72, 5.88, 33.72], [2.86, 3.12, 33.72], [1.07, 4.18, 32.09], [1.47, 6.95, 32.16], [0.03, 5.79, 31.85], [2.53, 3.03, 31.82], [3.99, 7.38, 31.6], [3.59, 4.63, 31.51], [4.93, 3.42, 29.73], [2.65, 6.06, 29.88], [0.42, 5.81, 30.01], [2.17, 8.5, 30.02], [3.9, 4.89, 28.16], [3.92, 7.56, 28.46], [2.35, 2.57, 28.09], [5.03, 6.18, 28.22], [1.53, 6.91, 27.79], [1.41, 3.86, 27.55], [0.02, 2.7, 48.47], [2.53, 10.97, 48.47], [4.83, 0.33, 48.61], [2.75, 8.6, 48.61], [1.03, 9.65, 46.97], [1.51, 1.38, 46.96], [0.02, 0.25, 46.76], [2.53, 8.52, 46.76], [4.03, 1.89, 46.49], [3.55, 10.17, 46.49], [4.97, 8.82, 44.86], [2.6, 0.55, 44.86], [0.34, 0.17, 44.87], [2.21, 2.93, 44.87], [3.57, 10.13, 43.28], [4.01, 1.85, 43.28], [2.53, 8.53, 43.01], [0.01, 0.26, 43.01], [1.49, 1.43, 42.74], [1.05, 9.7, 42.74], [0.09, 2.76, 41.15], [2.45, 0.01, 41.15], [4.72, 0.36, 41.15], [2.86, 8.63, 41.15], [1.05, 9.7, 39.56], [1.49, 1.43, 39.56], [0.01, 0.26, 39.29], [2.53, 8.53, 39.29], [4.01, 1.85, 39.02], [3.57, 10.13, 39.02], [4.97, 8.79, 37.44], [2.61, 0.52, 37.44], [0.35, 0.16, 37.44], [2.2, 2.92, 37.44], [3.57, 10.13, 35.85], [4.01, 1.85, 35.85], [2.53, 8.53, 35.58], [0.01, 0.26, 35.58], [1.49, 1.43, 35.31], [1.05, 9.7, 35.31], [0.09, 2.76, 33.72], [2.45, 0.01, 33.72], [4.72, 0.36, 33.72], [2.86, 8.63, 33.72], [1.07, 9.72, 32.13], [1.5, 1.42, 32.13], [0.01, 0.3, 31.88], [2.51, 8.52, 31.87], [4.02, 1.91, 31.56], [3.59, 10.15, 31.64], [4.94, 8.85, 30.06], [2.6, 0.46, 30.09], [0.32, 0.22, 30.02], [2.17, 2.86, 29.94], [3.53, 10.2, 28.41], [3.97, 1.81, 28.23], [2.45, 8.67, 28.1], [0.02, 0.14, 28.21], [1.47, 1.05, 27.71], [0.9, 9.56, 27.96]], "relaxed_positions_A": [[5.02, 2.94, 7.45], [2.87, 3.9, 7.39], [0.99, 0.87, 7.65], [2.37, 4.58, 8.31], [1.13, 4.78, 8.32], [0.15, 0.17, 8.28], [4.03, 0.07, 7.87], [3.08, 5.03, 9.23], [0.51, 10.67, 9.36], [5.0, 6.46, 9.47], [4.28, 2.39, 9.59], [2.52, 0.82, 9.47], [1.87, 7.78, 9.47], [5.02, 2.67, 10.55], [1.23, 2.64, 10.42], [2.5, 8.11, 10.48], [3.76, 8.11, 10.46], [4.5, 2.99, 11.64], [1.91, 8.44, 11.54], [2.53, 4.26, 11.54], [0.66, 5.68, 11.57], [0.0, 9.76, 11.48], [3.2, 0.17, 11.57], [0.02, 5.94, 12.61], [3.81, 5.93, 12.59], [2.55, 0.42, 12.61], [1.3, 0.42, 12.58], [0.63, 6.2, 13.67], [3.15, 0.69, 13.67], [2.52, 7.58, 13.67], [1.89, 3.45, 13.67], [5.03, 2.07, 13.67], [4.41, 8.96, 13.67], [2.52, 3.73, 14.72], [3.78, 3.73, 14.72], [5.03, 9.25, 14.72], [1.26, 9.25, 14.72], [5.03, 5.4, 15.78], [1.89, 4.02, 15.78], [2.52, 10.91, 15.78], [4.41, 9.53, 15.78], [3.15, 6.78, 15.78], [0.63, 1.26, 15.78], [2.52, 7.06, 16.83], [1.26, 7.06, 16.83], [5.03, 1.55, 16.83], [3.78, 1.55, 16.83], [5.03, 8.73, 17.88], [3.15, 7.35, 17.88], [2.52, 3.22, 17.88], [0.63, 1.84, 17.88], [4.41, 4.6, 17.88], [1.89, 10.11, 17.88], [5.03, 4.88, 18.93], [1.26, 4.88, 18.93], [2.52, 10.4, 18.93], [3.78, 10.4, 18.93], [2.52, 6.55, 19.98], [4.41, 5.17, 19.98], [5.03, 1.03, 19.98], [1.89, 10.68, 19.98], [0.63, 7.93, 19.98], [3.15, 2.41, 19.98], [0.01, 8.18, 21.05], [3.79, 8.2, 21.05], [2.52, 2.7, 21.03], [1.27, 2.71, 21.02], [2.5, 9.91, 22.05], [0.64, 8.43, 22.1], [1.93, 5.72, 22.1], [0.04, 4.33, 22.07], [3.14, 2.97, 22.08], [4.38, 0.26, 22.13], [2.61, 6.1, 23.08], [3.86, 6.0, 23.07], [0.05, 0.64, 23.1], [1.31, 0.61, 23.02], [4.99, 7.66, 24.37], [3.35, 9.28, 24.08], [2.04, 6.59, 24.08], [2.44, 2.08, 24.34], [0.76, 4.04, 24.65], [4.55, 1.1, 24.13], [2.57, 9.09, 25.04], [1.38, 9.38, 25.01], [4.82, 4.46, 25.26], [3.74, 3.86, 25.27], [3.1, 8.49, 26.05], [2.48, 5.62, 26.22], [4.9, 5.6, 25.85], [0.06, 8.11, 48.22], [2.57, 5.36, 48.22], [4.87, 5.74, 48.36], [2.79, 2.98, 48.36], [1.07, 4.03, 46.71], [1.55, 6.79, 46.71], [0.06, 5.66, 46.51], [2.57, 2.9, 46.51], [4.07, 7.3, 46.24], [3.59, 4.55, 46.24], [5.01, 3.2, 44.61], [2.64, 5.96, 44.61], [0.38, 5.58, 44.62], [2.25, 8.34, 44.62], [3.61, 4.51, 43.02], [4.05, 7.26, 43.03], [2.57, 2.91, 42.76], [0.05, 5.67, 42.75], [1.53, 6.84, 42.49], [1.09, 4.08, 42.49], [0.13, 8.17, 40.9], [2.49, 5.42, 40.9], [4.76, 5.77, 40.9], [2.9, 3.01, 40.9], [1.09, 4.08, 39.31], [1.53, 6.84, 39.31], [0.05, 5.67, 39.04], [2.57, 2.91, 39.04], [4.05, 7.26, 38.77], [3.61, 4.51, 38.77], [5.01, 3.17, 37.18], [2.65, 5.93, 37.18], [0.39, 5.57, 37.18], [2.24, 8.33, 37.18], [3.61, 4.51, 35.59], [4.05, 7.26, 35.6], [2.57, 2.91, 35.32], [0.05, 5.67, 35.32], [1.53, 6.84, 35.05], [1.09, 4.08, 35.06], [0.13, 8.17, 33.47], [2.49, 5.42, 33.47], [4.76, 5.77, 33.47], [2.9, 3.01, 33.47], [1.07, 4.09, 31.89], [1.55, 6.85, 31.88], [0.05, 5.7, 31.63], [2.57, 2.94, 31.65], [4.08, 7.31, 31.34], [3.58, 4.55, 31.35], [4.97, 3.24, 29.7], [2.66, 6.02, 29.72], [0.41, 5.58, 29.78], [2.24, 8.41, 29.78], [3.61, 4.47, 28.18], [4.0, 7.18, 28.2], [2.49, 2.99, 28.05], [5.13, 5.78, 28.0], [1.5, 6.87, 27.74], [1.14, 4.07, 27.64], [0.06, 2.6, 48.22], [2.57, 10.87, 48.22], [4.87, 0.22, 48.36], [2.79, 8.49, 48.36], [1.07, 9.55, 46.71], [1.55, 1.28, 46.71], [0.06, 0.14, 46.51], [2.57, 8.41, 46.51], [4.07, 1.79, 46.24], [3.59, 10.06, 46.24], [5.01, 8.71, 44.61], [2.64, 0.44, 44.61], [0.38, 0.07, 44.62], [2.25, 2.83, 44.62], [3.61, 10.02, 43.02], [4.05, 1.75, 43.03], [2.57, 8.43, 42.76], [0.05, 0.16, 42.75], [1.53, 1.32, 42.49], [1.09, 9.59, 42.49], [0.13, 2.66, 40.9], [2.49, -0.1, 40.9], [4.76, 0.26, 40.9], [2.9, 8.53, 40.9], [1.09, 9.59, 39.31], [1.53, 1.32, 39.31], [0.05, 0.16, 39.04], [2.57, 8.43, 39.04], [4.05, 1.75, 38.77], [3.61, 10.02, 38.77], [5.01, 8.68, 37.18], [2.65, 0.41, 37.18], [0.39, 0.06, 37.18], [2.24, 2.81, 37.18], [3.61, 10.02, 35.59], [4.05, 1.75, 35.6], [2.57, 8.43, 35.32], [0.05, 0.16, 35.32], [1.53, 1.32, 35.05], [1.09, 9.59, 35.06], [0.13, 2.66, 33.47], [2.49, -0.1, 33.47], [4.76, 0.26, 33.47], [2.9, 8.53, 33.47], [1.08, 9.62, 31.9], [1.55, 1.34, 31.91], [0.06, 0.19, 31.64], [2.57, 8.46, 31.61], [4.07, 1.8, 31.35], [3.6, 10.08, 31.36], [4.99, 8.72, 29.67], [2.7, 0.45, 29.71], [0.43, 0.12, 29.79], [2.19, 2.8, 29.79], [3.66, 10.02, 28.21], [4.03, 1.73, 28.15], [2.51, 8.61, 27.95], [0.15, 0.29, 28.03], [1.54, 1.35, 27.63], [1.09, 9.66, 27.72]], "largest_force_eV_per_A": 0.423}, "notes_on_the_results": {"warnings": ["NaNO₃'s bare levels, and so the dipole, are those of its partly filled plane, and may be far from a real surface's. So may the line-up, where the crystals hardly bond.", "Alone, the slab of CaMnO₃ has states deep in its gap, as a face that isn't fully reconstructed does. Its bare levels, the dipole and the work may therefore be far from a real surface's, and so may the line-up where the crystals hardly bond.", "The joined cell has rearranged, moving an atom of O in NaNO₃ by 1.7 Å, and another search could end elsewhere.", "Alone, the slab of NaNO₃ has rearranged, moving an atom of O by 2.0 Å. Its bare levels are that slab's, and the work is measured against it.", "Relaxation hadn't settled in the joined cell (0.42 eV/Å)."]}, "run_times": ["structure search with the learned potential PET-MAD and D3 (210 atoms): 916 s on 16 vCPUs (AMD EPYC).", "r²SCAN+rVV10 potentials and edges of a bulk crystal in our DFT code, 2 runs (10 to 20 atoms): 6 to 11 s each on 16 vCPUs (AMD EPYC).", "HSE06 band edges of a bulk crystal in our DFT code, 2 runs (10 to 20 atoms): 7 to 27 s each on 16 vCPUs (AMD EPYC).", "r²SCAN+rVV10 relaxation of a slab in our DFT code, 8 runs (90 to 210 atoms): 111 to 4,041 s each on 16 vCPUs (Intel Xeon).", "r²SCAN+rVV10 single point of a slab in our DFT code, 5 runs (90 to 210 atoms): 29 to 616 s each on 16 vCPUs (AMD EPYC, Intel Xeon)."]}